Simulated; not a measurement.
{"series": "Ordered monolayers: R = 1H,1H,2H,2H-perfluorodecyl; bare wurtzite ZnO(10-10); 2.98 molecules per nm²", "what_changes": "the head", "about": "These values are gathered from the members' own records, and the series may have further members that aren't given here. A pair of members is compared in the methods that have both. The methods disagree on it if two put it in opposite orders, each by more than any stated margin, and it's otherwise too close to tell if one is within that margin. Signs are counted likewise. A percentage is null where the mean size is within the margin. Agreement between methods doesn't show that they're right.", "quantities": [{"quantity": "the energy of the equation, per molecule, in eV", "methods_and_checks": ["Plane-wave PAW DFT in VASP 6.6.1, at 0 K with no vibrations. rev-vdW-DF2 relaxed the structures, and r²SCAN+rVV10, optB88-vdW and BEEF-vdW are single points on those. These calculations missed our marks against measured monolayers, as their changes of work function are off by 69 to 87%, mostly too negative, and their energies are unchecked. A second, harder search of 55 random layers found a packing over 0.1 eV lower for 3 of them, by up to 0.3 eV (16%). It moved their changes of work function, which depend strongly on the packing, by about 0.14 eV (12%) on average, and by up to 1.6 eV."], "members": [{"member": "R–COOH → RCOO* + H*", "rev-vdW-DF2": -3.01, "r²SCAN+rVV10": -3.39, "optB88-vdW": -3.61, "BEEF-vdW": -3.05}, {"member": "R–NH₂ → RNH₂*", "rev-vdW-DF2": -2.15, "r²SCAN+rVV10": -2.39, "optB88-vdW": -2.71, "BEEF-vdW": -2.08}, {"member": "R–OH → RO* + H*", "note": "Protons moved as it relaxed. In each cell the molecules have given none to the face, where by the equation they give 1. The values are of the relaxed structure.", "rev-vdW-DF2": -1.98, "r²SCAN+rVV10": -2.23, "optB88-vdW": -2.52, "BEEF-vdW": -1.96}, {"member": "R–PO(OH)₂ → RPO₃H* + H*", "rev-vdW-DF2": -3.97, "r²SCAN+rVV10": -4.37, "optB88-vdW": -4.53, "BEEF-vdW": -3.83}, {"member": "R–SH → RS* + H*", "rev-vdW-DF2": -2.56, "r²SCAN+rVV10": -2.86, "optB88-vdW": -3.1, "BEEF-vdW": -2.6}, {"member": "R–SO₃H → RSO₃* + H*", "rev-vdW-DF2": -3.42, "r²SCAN+rVV10": -3.84, "optB88-vdW": -4.06, "BEEF-vdW": -3.52}], "agreement": {"margin": 0.1, "all methods": {"on_each_member's_sign": {"agree": 6, "disagree": 0}, "on_each_pair's_order": {"agree": 15, "disagree": 0}}, "r²SCAN+rVV10 against rev-vdW-DF2": {"on_each_member's_sign": {"agree": 6, "disagree": 0}, "on_each_pair's_order": {"agree": 15, "disagree": 0}, "mean_difference": -0.332, "mean_absolute_difference_as_percent_of_the_mean_size": 11.6, "mean_absolute_difference_in_changes_between_members_as_percent_of_their_mean_size": 10.1}, "optB88-vdW against rev-vdW-DF2": {"on_each_member's_sign": {"agree": 6, "disagree": 0}, "on_each_pair's_order": {"agree": 15, "disagree": 0}, "mean_difference": -0.573, "mean_absolute_difference_as_percent_of_the_mean_size": 20.1, "mean_absolute_difference_in_changes_between_members_as_percent_of_their_mean_size": 4.8}, "BEEF-vdW against rev-vdW-DF2": {"on_each_member's_sign": {"agree": 6, "disagree": 0}, "on_each_pair's_order": {"agree": 15, "disagree": 0}, "mean_difference": 0.00833, "mean_absolute_difference_as_percent_of_the_mean_size": 2.4, "mean_absolute_difference_in_changes_between_members_as_percent_of_their_mean_size": 11.2}}}, {"quantity": "the change of work function, in eV", "methods_and_checks": ["Plane-wave PAW DFT in VASP 6.6.1, at 0 K with no vibrations. rev-vdW-DF2 relaxed the structures, and r²SCAN+rVV10, optB88-vdW and BEEF-vdW are single points on those. These calculations missed our marks against measured monolayers, as their changes of work function are off by 69 to 87%, mostly too negative, and their energies are unchecked. A second, harder search of 55 random layers found a packing over 0.1 eV lower for 3 of them, by up to 0.3 eV (16%). It moved their changes of work function, which depend strongly on the packing, by about 0.14 eV (12%) on average, and by up to 1.6 eV."], "members": [{"member": "R–COOH → RCOO* + H*", "rev-vdW-DF2": 0.42, "r²SCAN+rVV10": 0.49, "optB88-vdW": 0.43, "BEEF-vdW": 0.53}, {"member": "R–NH₂ → RNH₂*", "rev-vdW-DF2": -0.8, "r²SCAN+rVV10": -0.77, "optB88-vdW": -0.81, "BEEF-vdW": -0.76}, {"member": "R–OH → RO* + H*", "note": "Protons moved as it relaxed. In each cell the molecules have given none to the face, where by the equation they give 1. The values are of the relaxed structure.", "rev-vdW-DF2": 0.11, "r²SCAN+rVV10": 0.14, "optB88-vdW": 0.11, "BEEF-vdW": 0.15}, {"member": "R–PO(OH)₂ → RPO₃H* + H*", "rev-vdW-DF2": 1.15, "r²SCAN+rVV10": 1.26, "optB88-vdW": 1.17, "BEEF-vdW": 1.29}, {"member": "R–SH → RS* + H*", "rev-vdW-DF2": 0.34, "r²SCAN+rVV10": 0.41, "optB88-vdW": 0.35, "BEEF-vdW": 0.45}, {"member": "R–SO₃H → RSO₃* + H*", "rev-vdW-DF2": 0.7, "r²SCAN+rVV10": 0.79, "optB88-vdW": 0.7, "BEEF-vdW": 0.82}], "agreement": {"margin": 0.3, "all methods": {"on_each_member's_sign": {"agree": 5, "disagree": 0, "too_close_to_tell": 1}, "on_each_pair's_order": {"agree": 12, "disagree": 0, "too_close_to_tell": 3}}, "r²SCAN+rVV10 against rev-vdW-DF2": {"on_each_member's_sign": {"agree": 5, "disagree": 0, "too_close_to_tell": 1}, "on_each_pair's_order": {"agree": 12, "disagree": 0, "too_close_to_tell": 3}, "mean_difference": 0.0667, "mean_absolute_difference_as_percent_of_the_mean_size": 11.4, "mean_absolute_difference_in_changes_between_members_as_percent_of_their_mean_size": 5.0}, "optB88-vdW against rev-vdW-DF2": {"on_each_member's_sign": {"agree": 5, "disagree": 0, "too_close_to_tell": 1}, "on_each_pair's_order": {"agree": 12, "disagree": 0, "too_close_to_tell": 3}, "mean_difference": 0.005, "mean_absolute_difference_as_percent_of_the_mean_size": 1.4, "mean_absolute_difference_in_changes_between_members_as_percent_of_their_mean_size": 1.6}, "BEEF-vdW against rev-vdW-DF2": {"on_each_member's_sign": {"agree": 5, "disagree": 0, "too_close_to_tell": 1}, "on_each_pair's_order": {"agree": 12, "disagree": 0, "too_close_to_tell": 3}, "mean_difference": 0.0933, "mean_absolute_difference_as_percent_of_the_mean_size": 15.9, "mean_absolute_difference_in_changes_between_members_as_percent_of_their_mean_size": 6.4}}}]}